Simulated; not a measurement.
{"formula": "TaNbMn4", "space_group": "P-3m1", "property": "magnetic ground state among collinear orders", "method": {"name": "r²SCAN", "program": "dft", "known_error": "On metals of V to Ni other than oxides and halides in our tests, it told rightly whether a magnet has a net moment or is an antiferromagnet in 82 of 96, made strong magnets' net moments 14% too large on average, and gave moments to 13 of 22 that have no magnetic order. Its competing phases and elements may have used any of our builds. Put on one zero, their energies agreed within 0.13 meV per atom in nine of ten, but about one magnetic run in fifty ended in another state."}, "notes": ["The moments are spins alone, and a site's is that within a sphere whose radius is about 0.4 of its atom's shortest bond.", "A label such as Mn1 counts that element's sites, in the structure's order.", "The values with spin–orbit coupling rest on a further run, with no atom moved and the spins started along c. All the others leave it out.", "Plain r²SCAN's moments in the antiferromagnetic metals that we tested were about right where the measured ones are large, but 1 to 2 μB too high where those are about 2 μB or less. Plain r²SCAN also gives moments, small or large, to many metals that have no magnetic order."], "caution": "Some of these results are doubtful; see the notes after them.", "values": {"magnetic_order": "antiferromagnetic", "kind_of_order_is_decided_in_this_method": true, "net_moment_μB_per_formula_unit": 0.0, "site_moments_μB": {"Ta": [0.04, -0.04], "Mn1": [2.69, -2.69], "Mn2": [2.87, -2.87], "Mn3": [2.87, -2.87]}, "with_spin_orbit": {"sizes_of_spin_moments_μB": {"Mn": {"from": 2.69, "to": 2.87}}}, "without_it_on_the_same_k_points": {"sizes_of_spin_moments_μB": {"Mn": {"from": 2.69, "to": 2.87}}}, "list_of_orders": [{"order": "the ground state's order (spins opposed in 2/3 of the Mn3–Mn3 pairs at 2.44 Å and all of the Mn1–Mn3 pairs at 2.44 Å)", "energy_meV_per_magnetic_atom": -35}, {"order": "spins opposed in none of the Mn3–Mn3 pairs at 2.44 Å and all of the Mn1–Mn3 pairs at 2.44 Å", "energy_meV_per_magnetic_atom": 0}, {"order": "spins opposed in 1/3 of the Mn3–Mn3 pairs at 2.44 Å and 5/6 of the Mn1–Mn3 pairs at 2.44 Å", "energy_meV_per_magnetic_atom": 6.1}]}, "structure": {"cell": {"a": 5.001, "c": 8.015}, "sites": [["Ta", "2d", "1/3", "2/3", 0.0684], ["Nb", "2d", "1/3", "2/3", 0.4311], ["Mn", "1a", 0, 0, 0], ["Mn", "1b", 0, 0, 0.5], ["Mn", "6i", 0.1718, 0.8282, 0.7516]], "relaxed_in": "r²SCAN", "starting_structure": "a guess, made by putting other elements into another crystal's structure, and relaxing or resizing it with learned potentials"}, "ground_state": {"method": "r²SCAN", "program": "dft", "energy_above_hull_meV_per_atom": 0}, "notes_on_the_results": {"notes": ["By their coarse meshes of k-points, the list's energies can be several meV off.", "Spins are opposed in 2/3 of the Mn3–Mn3 pairs at 2.42 Å and in all of the Mn1–Mn3 pairs at 2.49 Å.", "This is the lowest state found from 36 collinear starts. The list's distances and energies, per Mn, are from rougher runs with fewer k-points, on the structure relaxed from parallel spins. With the two compared states relaxed and with the full k-points, this state lies 77 meV per Mn below the state that parallel spins led to. Some spins of a parallel start turned over by themselves, so there is no relaxed parallel state to compare with. The list leaves out further states, from +11.9 up.", "By our own fit to the orders' energies, the couplings compete. So a non-collinear order, which this search leaves out, may be lower.", "In its magnetic order, a distortion strains the crystal by up to 1.2% and shifts atoms by up to 0.08 Å, which is averaged out in the structure that is given."]}}